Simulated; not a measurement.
{"material": "Fm-3m TiC(100) on Pa-3 RuTe₂(100)", "family": "metals on semiconductors and insulators", "design": {"substrate": "RuTe2", "film": "TiC", "fit": 1}, "method": "One abrupt interface between two stoichiometric slabs in vacuum, at 0 K, with the film strained to the substrate. Each crystal was relaxed beforehand in r²SCAN+rVV10 in VASP. The learned potential PET-MAD ranked its faces and endings, and with D3 chose the arrangement, and but for a ferromagnet set the film's thinning and inner displacements and each slab's far face, which DFT holds as they are. r²SCAN+rVV10 in our DFT code (PAW, 480 eV, dipole correction) relaxed up to 6 Å on each side of the interface, and the same atoms of each slab alone, for up to three pairs of endings. The values are those of the pair with the highest work of separation less what its two cuts cost in the potential. Band edges are those of the unstrained bulk crystals in HSE06, plus any spin–orbit shift from r²SCAN in VASP, lined up by the atoms' potentials in each slab's middle, and followed to the interface along any field there.", "check_against_measurements": {"summary": "The barriers were compared with published measurements on 249 pairs, whatever face was measured and with a pair's two barriers related by its measured gap, and were 0.45 eV off for electrons and 0.53 for holes (root mean square), with the largest misses on wide gaps. Their differences between two substrates under one metal beat predicting none, though for electrons only narrowly without the gaps of over 5 eV, but those between two metals on one substrate didn't: they were 0.44 eV off against 0.38, though 70% of those measured at 0.2 eV or more had the right sign. The works were compared with those of 62 pairs, mostly from liquid drops on ceramics or glass and then raised by 28% (the median by which the solid metals' calculated surface energies exceed their liquids' measured surface tensions), and were 0.76 J/m² too high on average, most of all on nitrides, SiC and diamond, and their differences were worse than predicting none (1.04 against 0.54 J/m²). The dipole is unchecked. Where two metals' barriers were calculated to differ by 0.65 eV or more, the measured difference was typically a third of that, so a ranking of metals is the calculation's, and may not hold in real contacts. The 25 electron barriers that were calculated at 0.6 eV or less, with 1.5 eV or more for holes, were 0.5 eV too low on average. About a fifth of the library was added after this comparison: most of its magnets, ordered alloys and semimetals, every crystal of over 24 atoms, and those with Pr, Nd or a noble gas. Eleven electron barriers with those metals, seven of them Cr's, were then 0.77 eV off, or 0.43 without Cr on BN, which was 2.2 eV too low. Three more were stopped unfinished.", "properties": {"electron barrier": {"bar": "missed, with an error in a change of substrate of 0.63 eV, against a bar of 0.40 and 1.31 for predicting no change", "least_change_taken_as_resolved": "0.65 eV"}, "hole barrier": {"bar": "missed, with an error in a change of substrate of 0.80 eV, against a bar of 0.40 and 1.71 for predicting no change", "least_change_taken_as_resolved": "0.8 eV"}}, "failed": {"a barrier's change between two metals on one substrate": "an error of 0.44 eV, against a bar of 0.40 and 0.38 for predicting no change", "work of separation": "an error in a change of 1.04 J/m², against a bar of 0.45 and 0.54 for predicting no change"}}, "warnings": ["Nothing tests whether the two crystals would react, or whether this interface could be grown. Other faces, endings or oxygen contents can give very different values."], "caution": "Some of these results are doubtful; see the notes after them.", "substrate": {"formula": "RuTe2", "space_group": "Pa-3", "lattice_lengths_A": [6.417, 6.417, 6.417], "face": "(100)", "cells_in_the_ending": 1, "outer_planes_before_relaxing": "Te₂, Ru₂ at 0.8 Å, Te₂ at 1.6 Å", "hse06_gap_eV": 0.7, "spin_orbit_coupling_included": true, "bare_ionisation_energy_eV": 5.64, "bare_electron_affinity_eV": 4.94}, "film": {"formula": "TiC", "space_group": "Fm-3m", "lattice_lengths_A": [4.326, 4.326, 4.326], "face": "(100)", "cells_in_the_ending": 1, "outer_planes_before_relaxing": "TiC, TiC at 2.2 Å", "bare_work_function_eV": 4.54}, "fit": "9 cells of TiC(100) on 2 of RuTe₂(100), with [01-1] along [011], in 82.4 Å² and 192 atoms; the film is strained by −1.1% and −1.1% in the plane and +0.7% along its normal", "values": {"electron_barrier_eV": -0.38, "hole_barrier_eV": 1.08, "work_of_separation_J_per_m2": 0.66, "shortest_distance_across_A": 2.22, "interface_dipole_eV": -0.01}, "standard_errors": {"electron_barrier_eV": 0.38, "hole_barrier_eV": 0.38}, "definitions": {"electron_barrier_eV": "The substrate's conduction edge less the Fermi level.", "hole_barrier_eV": "The Fermi level less the substrate's valence edge.", "work_of_separation_J_per_m2": "The energy to part the interface into two relaxed slabs, with the film still strained.", "shortest_distance_across_A": "The shortest distance between an atom of the substrate and one of the film.", "interface_dipole_eV": "How far joining raises the film's levels against the substrate's, from where a common vacuum level puts them.", "standard_errors": "Rough allowances for tied endings, a field in a slab or charge in r²SCAN's bands. They aren't statistical, and leave out the method's own error."}, "search": ["the learned potential PET-MAD, with D3's dispersion, relaxed 32 placings, and has a work of separation of 0.94 J/m² for this one", "RuTe₂ ends, before relaxing and in one cell of its face, in Te₂, Ru₂ at 0.8 Å, Te₂ at 1.6 Å", "TiC ends, before relaxing and in one cell of its face, in TiC, TiC at 2.2 Å"], "other_endings": [], "bonding": "shortest distance across 2.22 Å (C–Te, the film's atom first); contacts within 1.17 times their covalent radii and 0.7 Å of both atoms' shortest: C–Te 2.4 per nm² at 2.22–2.32 Å, Ti–Te 4.9 per nm² at 2.71–3.00 Å, Ti–Ru 3.6 per nm² at 3.24–3.48 Å", "structure": {"cell_A": [[6.417, 6.417, 0.0], [-6.417, 6.417, 0.0], [0.0, 0.0, 48.0]], "symbols": "Te Te Ru Ru Te Te Te Te Ru Ru Te Te Te Te Ru Ru Te Te Te Te Ru Ru Te Te Te Te Ru Ru Te Te Te Te Ru Ru Te Te Te Te Ru Ru Te Te Te Te Ru Ru Te Te Te Te Ru Ru Te Te Te Te Ru Ru Te Te Te Te Ru Ru Te Te Te Te Ru Ru Te Te Te Te Ru Ru Te Te Te Te Ru Ru Te Te Ti C Ti C Ti C Ti C Ti C Ti C Ti C Ti C Ti C Ti C Ti C Ti C Ti C Ti C Ti C Ti C Ti C Ti C Ti C Ti C Ti C Ti C Ti C Ti C Ti C Ti C Ti C Ti C Ti C Ti C Ti C Ti C Ti C Ti C Ti C Ti C Ti C Ti C Ti C Ti C Ti C Ti C Ti C Ti C Ti C Ti C Ti C Ti C Ti C Ti C Ti C Ti C Ti C Ti C", "substrate_atoms": 84, "positions_from_the_learned_potential_A": [[4.05, 5.57, 6.95], [-0.86, 8.78, 6.95], [6.34, 6.48, 7.92], [-3.14, 9.69, 7.92], [-4.03, 7.26, 8.5], [0.81, 4.05, 8.5], [4.04, 4.05, 10.19], [-0.83, 7.26, 10.19], [-0.01, 3.21, 10.98], [-3.2, 6.41, 10.98], [2.39, 2.39, 11.79], [0.81, 5.6, 11.79], [4.02, 5.6, 13.37], [-0.81, 8.81, 13.37], [0.0, 0.0, 14.18], [3.21, 3.21, 14.18], [-4.02, 7.23, 15.0], [0.81, 4.02, 15.0], [4.02, 4.02, 16.58], [-0.81, 7.23, 16.58], [0.0, 3.21, 17.39], [-3.21, 6.42, 17.39], [2.39, 2.39, 18.21], [0.81, 5.6, 18.21], [4.02, 5.6, 19.79], [-0.81, 8.81, 19.79], [0.0, 0.0, 20.6], [3.21, 3.21, 20.6], [-4.02, 7.23, 21.41], [0.81, 4.02, 21.41], [4.03, 4.03, 22.99], [-0.83, 7.26, 22.98], [0.0, 3.21, 23.81], [-3.22, 6.42, 23.84], [-4.02, 8.8, 24.61], [0.82, 5.61, 24.54], [4.03, 5.53, 26.19], [-0.85, 8.74, 26.22], [0.02, 12.77, 26.95], [-3.23, 9.54, 26.95], [-4.07, 7.25, 27.8], [0.9, 4.1, 27.61], [-2.36, 5.57, 6.95], [-0.86, 2.36, 6.95], [-0.08, 6.48, 7.92], [-3.14, 3.27, 7.92], [2.39, 7.26, 8.5], [0.81, 10.47, 8.5], [-2.38, 4.05, 10.19], [-0.83, 0.84, 10.19], [-0.01, 9.62, 10.98], [3.21, 6.41, 10.98], [2.39, 8.81, 11.79], [-5.6, 5.6, 11.79], [-2.39, 5.6, 13.37], [-0.81, 2.39, 13.37], [0.0, 6.42, 14.18], [3.21, 9.63, 14.18], [2.39, 7.23, 15.0], [0.81, 10.44, 15.0], [-2.39, 4.02, 16.58], [5.6, 7.23, 16.58], [0.0, 9.63, 17.39], [3.21, 6.42, 17.39], [2.39, 8.81, 18.21], [-5.6, 5.6, 18.21], [-2.39, 5.6, 19.79], [-0.81, 2.39, 19.79], [0.0, 6.42, 20.6], [3.21, 9.63, 20.6], [2.39, 7.23, 21.41], [0.81, 10.44, 21.41], [-2.39, 4.03, 22.99], [-0.82, 0.82, 22.99], [0.0, 9.64, 23.85], [3.21, 6.42, 23.79], [2.4, 8.83, 24.63], [-5.59, 5.6, 24.62], [-2.35, 5.53, 26.23], [-0.83, 2.36, 26.26], [0.04, 6.37, 26.81], [3.19, 9.59, 26.95], [2.36, 7.22, 27.66], [0.87, 10.51, 27.86], [-1.53, 4.44, 40.94], [-3.67, 4.44, 41.05], [-3.67, 4.44, 38.84], [-1.53, 4.44, 38.86], [-1.53, 4.44, 36.69], [-3.67, 4.44, 36.7], [-3.66, 4.44, 34.53], [-1.53, 4.44, 34.52], [-1.53, 4.44, 32.38], [-3.68, 4.46, 32.31], [-3.61, 4.39, 30.22], [-1.53, 4.44, 30.18], [0.61, 6.58, 40.94], [-1.53, 6.58, 41.05], [-1.53, 6.58, 38.84], [0.61, 6.58, 38.86], [0.61, 6.58, 36.69], [-1.53, 6.58, 36.7], [-1.53, 6.58, 34.53], [0.61, 6.58, 34.52], [0.61, 6.57, 32.39], [-1.55, 6.58, 32.33], [-1.5, 6.58, 30.25], [0.59, 6.57, 30.19], [2.75, 8.72, 40.94], [0.61, 8.72, 41.05], [0.61, 8.72, 38.84], [2.75, 8.72, 38.86], [2.75, 8.72, 36.69], [0.61, 8.72, 36.7], [0.61, 8.72, 34.53], [2.75, 8.72, 34.52], [2.75, 8.71, 32.38], [0.61, 8.72, 32.34], [0.59, 8.67, 30.29], [2.76, 8.73, 30.21], [0.61, 2.3, 40.94], [-1.53, 2.3, 41.05], [-1.53, 2.3, 38.84], [0.61, 2.3, 38.86], [0.61, 2.3, 36.69], [-1.53, 2.3, 36.7], [-1.53, 2.3, 34.53], [0.61, 2.3, 34.52], [0.61, 2.3, 32.37], [-1.53, 2.3, 32.35], [-1.53, 2.3, 30.27], [0.61, 2.3, 30.22], [2.75, 4.44, 40.94], [0.61, 4.44, 41.05], [0.61, 4.44, 38.84], [2.75, 4.44, 38.86], [2.75, 4.44, 36.69], [0.61, 4.44, 36.7], [0.61, 4.44, 34.53], [2.75, 4.44, 34.52], [2.75, 4.45, 32.39], [0.61, 4.44, 32.37], [0.58, 4.44, 30.28], [2.76, 4.45, 30.16], [4.89, 6.58, 40.94], [2.75, 6.58, 41.05], [2.75, 6.58, 38.84], [4.89, 6.58, 38.86], [4.89, 6.58, 36.69], [2.75, 6.58, 36.7], [2.75, 6.58, 34.53], [4.89, 6.58, 34.51], [4.89, 6.58, 32.37], [2.75, 6.58, 32.37], [2.76, 6.57, 30.28], [4.9, 6.58, 30.13], [-3.67, 6.58, 40.94], [-5.81, 6.58, 41.05], [-5.81, 6.58, 38.84], [-3.67, 6.58, 38.86], [-3.67, 6.58, 36.69], [-5.8, 6.58, 36.7], [-5.81, 6.58, 34.53], [-3.67, 6.58, 34.5], [-3.67, 6.59, 32.4], [-5.79, 6.56, 32.3], [-5.85, 6.63, 30.21], [-3.65, 6.59, 29.87], [-1.53, 8.72, 40.94], [-3.67, 8.72, 41.05], [-3.67, 8.72, 38.84], [-1.53, 8.72, 38.86], [-1.53, 8.72, 36.69], [-3.67, 8.72, 36.7], [-3.67, 8.72, 34.53], [-1.53, 8.72, 34.52], [-1.54, 8.72, 32.37], [-3.67, 8.71, 32.33], [-3.65, 8.78, 30.24], [-1.53, 8.72, 30.18], [0.61, 10.86, 40.94], [-1.53, 10.86, 41.05], [-1.53, 10.86, 38.84], [0.61, 10.86, 38.86], [0.61, 10.86, 36.69], [-1.53, 10.86, 36.7], [-1.53, 10.86, 34.52], [0.61, 10.86, 34.5], [0.62, 10.86, 32.37], [-1.52, 10.86, 32.33], [-1.56, 10.85, 30.24], [0.63, 10.84, 30.03]], "relaxed_positions_A": [[4.05, 5.57, 6.95], [-0.86, 8.78, 6.95], [6.34, 6.48, 7.92], [-3.14, 9.69, 7.92], [-4.03, 7.26, 8.5], [0.81, 4.05, 8.5], [4.04, 4.05, 10.19], [-0.83, 7.26, 10.19], [-0.01, 3.21, 10.98], [-3.2, 6.41, 10.98], [2.39, 2.39, 11.79], [0.81, 5.6, 11.79], [4.02, 5.6, 13.37], [-0.81, 8.81, 13.37], [0.0, 0.0, 14.18], [3.21, 3.21, 14.18], [-4.02, 7.23, 15.0], [0.81, 4.02, 15.0], [4.02, 4.02, 16.58], [-0.81, 7.23, 16.58], [0.0, 3.21, 17.39], [-3.21, 6.42, 17.39], [2.39, 2.39, 18.21], [0.81, 5.6, 18.21], [4.02, 5.6, 19.79], [-0.81, 8.81, 19.79], [0.0, 0.0, 20.6], [3.21, 3.21, 20.6], [-4.02, 7.23, 21.41], [0.81, 4.02, 21.41], [4.03, 4.02, 22.98], [-0.84, 7.25, 22.98], [-0.01, 3.2, 23.8], [-3.22, 6.41, 23.84], [-4.03, 8.79, 24.59], [0.8, 5.6, 24.55], [4.04, 5.52, 26.18], [-0.86, 8.74, 26.22], [-0.02, 12.79, 27.02], [-3.23, 9.55, 26.91], [-4.12, 7.3, 27.78], [0.91, 4.1, 27.58], [-2.36, 5.57, 6.95], [-0.86, 2.36, 6.95], [-0.08, 6.48, 7.92], [-3.14, 3.27, 7.92], [2.39, 7.26, 8.5], [0.81, 10.47, 8.5], [-2.38, 4.05, 10.19], [-0.83, 0.84, 10.19], [-0.01, 9.62, 10.98], [3.21, 6.41, 10.98], [2.39, 8.81, 11.79], [-5.6, 5.6, 11.79], [-2.39, 5.6, 13.37], [-0.81, 2.39, 13.37], [0.0, 6.42, 14.18], [3.21, 9.63, 14.18], [2.39, 7.23, 15.0], [0.81, 10.44, 15.0], [-2.39, 4.02, 16.58], [5.6, 7.23, 16.58], [0.0, 9.63, 17.39], [3.21, 6.42, 17.39], [2.39, 8.81, 18.21], [-5.6, 5.6, 18.21], [-2.39, 5.6, 19.79], [-0.81, 2.39, 19.79], [0.0, 6.42, 20.6], [3.21, 9.63, 20.6], [2.39, 7.23, 21.41], [0.81, 10.44, 21.41], [-2.39, 4.03, 22.99], [-0.82, 0.81, 22.99], [0.0, 9.63, 23.85], [3.21, 6.41, 23.8], [2.4, 8.82, 24.63], [-5.61, 5.6, 24.65], [-2.37, 5.54, 26.26], [-0.85, 2.35, 26.25], [0.03, 6.37, 26.84], [3.2, 9.59, 26.99], [2.36, 7.23, 27.64], [0.87, 10.52, 27.85], [-1.51, 4.46, 40.92], [-3.65, 4.46, 41.02], [-3.65, 4.46, 38.82], [-1.51, 4.46, 38.84], [-1.51, 4.46, 36.66], [-3.65, 4.46, 36.67], [-3.65, 4.46, 34.51], [-1.51, 4.46, 34.49], [-1.51, 4.46, 32.35], [-3.65, 4.47, 32.28], [-3.6, 4.43, 30.21], [-1.51, 4.46, 30.12], [0.63, 6.6, 40.92], [-1.51, 6.6, 41.02], [-1.51, 6.6, 38.82], [0.63, 6.6, 38.84], [0.63, 6.6, 36.66], [-1.51, 6.6, 36.67], [-1.5, 6.6, 34.5], [0.63, 6.6, 34.49], [0.63, 6.59, 32.36], [-1.52, 6.6, 32.3], [-1.49, 6.6, 30.22], [0.6, 6.61, 30.12], [2.77, 8.74, 40.92], [0.63, 8.74, 41.02], [0.63, 8.74, 38.82], [2.77, 8.74, 38.84], [2.77, 8.74, 36.66], [0.63, 8.74, 36.67], [0.63, 8.74, 34.51], [2.77, 8.74, 34.49], [2.78, 8.73, 32.35], [0.63, 8.75, 32.3], [0.61, 8.71, 30.25], [2.79, 8.75, 30.14], [0.63, 2.32, 40.92], [-1.51, 2.32, 41.02], [-1.51, 2.32, 38.82], [0.63, 2.32, 38.84], [0.63, 2.32, 36.66], [-1.51, 2.32, 36.67], [-1.51, 2.32, 34.5], [0.63, 2.32, 34.49], [0.63, 2.33, 32.34], [-1.51, 2.32, 32.3], [-1.5, 2.32, 30.21], [0.62, 2.32, 30.16], [2.77, 4.46, 40.92], [0.63, 4.46, 41.02], [0.63, 4.46, 38.82], [2.77, 4.46, 38.84], [2.77, 4.46, 36.66], [0.63, 4.46, 36.67], [0.63, 4.46, 34.51], [2.77, 4.46, 34.49], [2.77, 4.47, 32.36], [0.63, 4.46, 32.34], [0.61, 4.46, 30.25], [2.78, 4.47, 30.11], [4.91, 6.6, 40.92], [2.77, 6.6, 41.02], [2.77, 6.6, 38.82], [4.91, 6.6, 38.84], [4.91, 6.6, 36.66], [2.77, 6.6, 36.67], [2.77, 6.6, 34.51], [4.91, 6.6, 34.48], [4.91, 6.6, 32.35], [2.77, 6.6, 32.33], [2.77, 6.6, 30.24], [4.92, 6.61, 30.06], [-3.65, 6.6, 40.92], [-5.79, 6.6, 41.02], [-5.79, 6.6, 38.82], [-3.65, 6.6, 38.84], [-3.65, 6.6, 36.66], [-5.79, 6.6, 36.67], [-5.79, 6.6, 34.5], [-3.65, 6.6, 34.47], [-3.65, 6.61, 32.37], [-5.78, 6.59, 32.28], [-5.81, 6.64, 30.18], [-3.63, 6.6, 29.94], [-1.51, 8.74, 40.92], [-3.65, 8.74, 41.02], [-3.65, 8.74, 38.82], [-1.51, 8.74, 38.84], [-1.51, 8.74, 36.66], [-3.65, 8.74, 36.67], [-3.65, 8.74, 34.51], [-1.51, 8.74, 34.49], [-1.51, 8.74, 32.34], [-3.64, 8.74, 32.3], [-3.63, 8.78, 30.22], [-1.5, 8.74, 30.13], [0.63, 10.88, 40.92], [-1.51, 10.88, 41.02], [-1.51, 10.88, 38.82], [0.63, 10.88, 38.84], [0.63, 10.88, 36.66], [-1.51, 10.88, 36.67], [-1.51, 10.88, 34.5], [0.63, 10.88, 34.47], [0.63, 10.88, 32.35], [-1.5, 10.88, 32.29], [-1.54, 10.88, 30.19], [0.64, 10.86, 30.04]], "largest_force_eV_per_A": 0.046}, "notes_on_the_results": {"known_limit": "Against measurements of liquid metals on crystals with a gap, this method's works of separation did worse than predicting no change. They are those of ideal, clean faces, and can be many times the measured ones, above all on diamond, SiC and nitrides. ", "warnings": ["The Fermi level has reached r²SCAN's own conduction band, whose carriers hold it back, so the barriers are less sure. The edges are read just behind the relaxed atoms.", "A negative barrier's size isn't reliable, since the edges were corrected after the charge had settled, and the k-mesh misses the band's extremum. It means that there is little or no barrier, and that the other is about the gap."]}, "run_times": ["structure search with the learned potential PET-MAD and D3 (192 atoms): 273 s on 16 vCPUs (AMD EPYC).", "r²SCAN+rVV10 potentials and edges of a bulk crystal in our DFT code (12 atoms): 9 s on 16 vCPUs (AMD EPYC).", "HSE06 band edges of a bulk crystal in our DFT code (12 atoms): 16 s on 16 vCPUs (Intel Xeon).", "r²SCAN+rVV10 relaxation of a slab in our DFT code, 3 runs (84 to 192 atoms): 47 to 564 s each on 16 vCPUs (AMD EPYC, Intel Xeon).", "r²SCAN+rVV10 single point of a slab in our DFT code (192 atoms): 437 s on 60 vCPUs (AMD EPYC).", "r²SCAN+rVV10 single point of a slab in our DFT code, 2 runs (84 to 108 atoms): 86 to 133 s each on 16 vCPUs (AMD EPYC)."]}